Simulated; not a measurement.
{"material": "P2₁/m ZrTe₃(10-1) on F-43m GaN(110)", "family": "metals on semiconductors and insulators", "design": {"substrate": "GaN F-43m", "film": "ZrTe3", "fit": 1}, "method": "One abrupt interface between two stoichiometric slabs in vacuum, at 0 K, with the film strained to the substrate. Indices are on the axes of each space group's standard setting. Each crystal was relaxed beforehand in r²SCAN+rVV10 in VASP. The learned potential PET-MAD ranked its faces and endings, and with D3 chose the arrangement, and but for magnetic metals and some other magnets set the film's thinning and inner displacements and each slab's far face, which DFT holds as they are. r²SCAN+rVV10 in our DFT code (PAW, 480 eV, dipole correction) relaxed up to 6 Å on each side of the interface, and the same atoms of each slab alone, for up to three pairs of endings. The values are those of the pair with the highest work of separation less the cost of its two cuts, which is the potential's less what the bare slabs gain in DFT. Band edges are those of the unstrained bulk crystals in HSE06, plus any spin–orbit shift from r²SCAN in VASP, lined up by the atoms' potentials in each slab's middle, and followed to the interface along any field there.", "check_against_measurements": {"summary": "The barriers were compared with published measurements on 249 pairs, whatever face was measured and with a pair's two barriers related by its measured gap, and were 0.45 eV off for electrons and 0.53 for holes (root mean square), with the largest misses on wide gaps. Their differences between two substrates under one metal beat predicting none, though for electrons only narrowly without the gaps of over 5 eV, but those between two metals on one substrate didn't: they were 0.44 eV off against 0.38, though 70% of those measured at 0.2 eV or more had the right sign. The works were compared with those of 62 pairs, mostly from liquid drops on ceramics or glass and then raised by 28% (the median by which the solid metals' calculated surface energies exceed their liquids' measured surface tensions), and were 0.76 J/m² too high on average, most of all on nitrides, SiC and diamond, and their differences were worse than predicting none (1.04 against 0.54 J/m²). The dipole is unchecked. Where two metals' barriers were calculated to differ by 0.65 eV or more, the measured difference was typically a third of that, so a ranking of metals is the calculation's, and may not hold in real contacts. The 25 electron barriers that were calculated at 0.6 eV or less, with 1.5 eV or more for holes, were 0.5 eV too low on average. About a fifth of the library was added after this comparison: most of its magnets, ordered alloys and semimetals, every crystal of over 24 atoms, and those with Pr, Nd or a noble gas. Eleven electron barriers with those metals, seven of them Cr's, were then 0.77 eV off, or 0.43 without Cr on BN, which was 2.2 eV too low. Three more were stopped unfinished.", "properties": {"electron barrier": {"bar": "missed, with an error in a change of substrate of 0.63 eV, against a bar of 0.40 and 1.31 for predicting no change", "least_change_taken_as_resolved": "0.65 eV"}, "hole barrier": {"bar": "missed, with an error in a change of substrate of 0.80 eV, against a bar of 0.40 and 1.71 for predicting no change", "least_change_taken_as_resolved": "0.8 eV"}}, "failed": {"a barrier's change between two metals on one substrate": "an error of 0.44 eV, against a bar of 0.40 and 0.38 for predicting no change", "work of separation": "an error in a change of 1.04 J/m², against a bar of 0.45 and 0.54 for predicting no change"}}, "known_limit": "Against measurements of liquid metals on crystals with a gap, this method's works of separation did worse than predicting no change. They are those of ideal, clean faces, and can be many times the measured ones, above all on diamond, SiC and nitrides. Our DFT code often warns that a k-mesh, which is shifted off Γ, lacks the crystal's symmetry. For 107 bulk crystals with that warning, the HSE06 gaps were within 0.1 eV of VASP's. Its effect on the slabs is untested.", "warnings": ["Nothing tests how far the two crystals would react in time, or whether this interface could be grown. Other faces, endings or oxygen contents can give very different values."], "caution": "Some of these results are doubtful; see the notes after them.", "substrate": {"formula": "GaN", "space_group": "F-43m", "lattice_lengths_A": [4.497, 4.497, 4.497], "face": "(110)", "cells_in_the_ending": 1, "outer_planes_before_relaxing": "GaN, GaN at 1.6 Å", "on_the_relaxed_bare_face": "each element's outermost atom lies at a depth of 0.0 Å for N and 0.2 Å for Ga", "hse06_gap_eV": 3.0, "r2scan_rvv10_gap_without_spin_orbit_coupling_eV": 2.14, "spin_orbit_coupling_included": true, "bare_ionisation_energy_eV": 6.66, "bare_electron_affinity_eV": 3.66}, "film": {"formula": "ZrTe3", "space_group": "P2_1/m", "lattice_lengths_A": [5.916, 3.972, 10.22], "face": "(10-1)", "cells_in_the_ending": 1, "outer_planes_before_relaxing": "Te₃, Zr at 0.9 Å, Zr at 2.2 Å, Te₃ at 2.9 Å", "on_the_relaxed_bare_face": "each element's outermost atom lies at a depth of 0.0 Å for Te and 1.1 Å for Zr", "note": "The lattice lengths are the unstrained crystal's, and the bare levels the strained film's.", "bare_work_function_eV": 4.64}, "fit": "2 cells of ZrTe₃(10-1) on 6 of GaN(110), with [010] along [1-1-1], in 85.8 Å² and 192 atoms; the film is strained by −0.8% and −1.9% in the plane and +0.8% along its normal", "values": {"electron_barrier_eV": 1.24, "hole_barrier_eV": 1.76, "work_of_separation_J_per_m2": 0.67, "shortest_distance_across_A": 2.15, "interface_dipole_eV": -0.26}, "standard_errors": {}, "definitions": {"electron_barrier_eV": "The substrate's conduction edge less the Fermi level.", "hole_barrier_eV": "The Fermi level less the substrate's valence edge.", "work_of_separation_J_per_m2": "The energy to part the interface into two relaxed slabs, with the film still strained.", "shortest_distance_across_A": "The shortest distance between an atom of the substrate and one of the film.", "interface_dipole_eV": "How far joining raises the film's levels against the substrate's, from where a common vacuum level puts them."}, "search": ["the learned potential PET-MAD, with D3's dispersion, relaxed 32 placings, and has a work of separation of 0.70 J/m² for this one", "GaN ends, before relaxing and in one cell of its face, in GaN, GaN at 1.6 Å", "ZrTe₃ ends, before relaxing and in one cell of its face, in Te₃, Zr at 0.9 Å, Zr at 2.2 Å, Te₃ at 2.9 Å"], "other_endings": [], "bonding": "shortest distance across 2.15 Å (Te–N, the film's atom first); contacts within 1.17 times their covalent radii and 0.7 Å of both atoms' shortest: Te–N 1.2 per nm² at 2.15 Å, Te–Ga 2.3 per nm² at 2.73–2.81 Å", "structure": {"cell_A": [[6.359, 4.497, 0.0], [-6.359, 8.993, 0.0], [0.0, 0.0, 48.0]], "symbols": "Ga N Ga N Ga N Ga N Ga N Ga N Ga N Ga N Ga N Ga N Ga N Ga N Ga N Ga N Ga N Ga N Ga N Ga N Ga N Ga N Ga N Ga N Ga N Ga N Ga N Ga N Ga N Ga N Ga N Ga N Ga N Ga N Ga N Ga N Ga N Ga N Ga N Ga N Ga N Ga N Ga N Ga N Ga N Ga N Ga N Ga N Ga N Ga N Ga N Ga N Ga N Ga N Ga N Ga N Ga N Ga N Ga N Ga N Ga N Ga N Ga N Ga N Ga N Ga N Ga N Ga N Ga N Ga N Ga N Ga N Ga N Ga N Te Te Te Zr Zr Te Te Te Te Te Te Zr Zr Te Te Te Te Te Te Zr Zr Te Te Te Te Te Te Zr Zr Te Te Te Te Te Te Zr Zr Te Te Te Te Te Te Zr Zr Te Te Te", "substrate_atoms": 144, "positions_from_the_learned_potential_A": [[-1.59, 6.96, 7.32], [0.0, 7.86, 7.09], [-3.18, 4.51, 8.64], [-1.59, 5.61, 8.68], [-1.59, 6.75, 10.3], [-3.18, 7.88, 10.27], [-3.18, 4.5, 11.86], [-1.59, 5.62, 11.86], [-1.59, 6.74, 13.45], [-3.18, 7.87, 13.45], [-0.0, 4.5, 15.04], [-1.59, 5.62, 15.04], [-1.59, 6.74, 16.63], [-0.0, 7.87, 16.63], [-3.18, 4.5, 18.22], [-1.59, 5.62, 18.22], [-1.59, 6.74, 19.8], [-3.18, 7.86, 19.8], [-3.17, 4.49, 21.4], [-1.59, 5.61, 21.36], [-1.57, 6.72, 22.97], [-3.18, 7.82, 22.93], [-3.14, 4.64, 24.55], [-1.57, 5.62, 24.48], [-1.59, 11.46, 7.32], [0.0, 12.35, 7.09], [-3.18, 9.01, 8.64], [-1.59, 10.11, 8.68], [-1.59, 11.25, 10.3], [3.18, 3.38, 10.27], [-3.18, 8.99, 11.86], [-1.59, 10.12, 11.86], [-1.59, 11.24, 13.45], [3.18, 3.37, 13.45], [-0.0, 8.99, 15.04], [-1.59, 10.12, 15.04], [-1.59, 11.24, 16.63], [-0.0, 12.37, 16.63], [-3.18, 8.99, 18.22], [-1.59, 10.12, 18.22], [-1.59, 11.24, 19.82], [3.18, 3.37, 19.81], [-3.19, 9.0, 21.35], [-1.59, 10.11, 21.42], [-1.58, 11.25, 23.03], [3.19, 3.34, 22.98], [-3.26, 9.11, 24.32], [-1.62, 10.02, 24.63], [1.59, 2.47, 7.32], [3.18, 3.36, 7.09], [0.0, 0.02, 8.64], [-4.77, 10.11, 8.68], [1.59, 2.26, 10.3], [0.0, 3.38, 10.27], [0.0, 0.0, 11.86], [1.59, 1.12, 11.86], [1.59, 2.25, 13.45], [0.0, 3.37, 13.45], [-3.18, 8.99, 15.04], [1.59, 1.12, 15.04], [1.59, 2.25, 16.63], [3.18, 3.37, 16.63], [0.0, 0.0, 18.22], [1.59, 1.12, 18.22], [1.59, 2.25, 19.8], [0.0, 3.38, 19.81], [6.34, 4.52, 21.38], [1.58, 1.13, 21.38], [1.57, 2.27, 23.0], [0.0, 3.38, 23.0], [0.03, 0.15, 24.46], [1.6, 1.14, 24.52], [1.59, 6.96, 7.32], [3.18, 7.86, 7.09], [0.0, 4.51, 8.64], [1.59, 5.61, 8.68], [1.59, 6.75, 10.3], [0.0, 7.88, 10.27], [-0.0, 4.5, 11.86], [1.59, 5.62, 11.86], [1.59, 6.74, 13.45], [0.0, 7.87, 13.45], [3.18, 4.5, 15.04], [1.59, 5.62, 15.04], [1.59, 6.74, 16.63], [3.18, 7.87, 16.63], [-0.0, 4.5, 18.22], [1.59, 5.62, 18.22], [1.59, 6.74, 19.81], [-0.0, 7.87, 19.81], [0.01, 4.5, 21.4], [1.6, 5.63, 21.4], [1.59, 6.74, 23.02], [0.01, 7.86, 22.98], [0.01, 4.61, 24.55], [1.61, 5.58, 24.55], [-4.77, 6.96, 7.32], [-3.18, 7.86, 7.09], [0.0, 9.01, 8.64], [1.59, 10.11, 8.68], [-4.77, 6.75, 10.3], [0.0, 12.38, 10.27], [-0.0, 8.99, 11.86], [1.59, 10.12, 11.86], [1.59, 11.24, 13.45], [0.0, 12.37, 13.45], [3.18, 8.99, 15.04], [1.59, 10.12, 15.04], [-4.77, 6.74, 16.63], [-3.18, 7.87, 16.63], [-0.0, 8.99, 18.22], [1.59, 10.12, 18.22], [1.59, 11.24, 19.79], [-0.0, 12.36, 19.81], [-0.0, 8.99, 21.39], [1.59, 10.1, 21.37], [1.56, 11.25, 22.9], [-0.01, 12.35, 22.97], [-0.04, 8.93, 24.57], [1.52, 10.15, 24.52], [-1.59, 2.47, 7.32], [0.0, 3.36, 7.09], [3.18, 4.51, 8.64], [4.77, 5.61, 8.68], [-1.59, 2.26, 10.3], [3.18, 7.88, 10.27], [3.18, 4.5, 11.86], [4.77, 5.62, 11.86], [4.77, 6.74, 13.45], [3.18, 7.87, 13.45], [6.36, 4.5, 15.04], [4.77, 5.62, 15.04], [-1.59, 2.25, 16.63], [-0.0, 3.37, 16.63], [3.18, 4.5, 18.22], [4.77, 5.62, 18.22], [-1.59, 2.26, 19.81], [3.18, 7.87, 19.81], [3.19, 4.51, 21.37], [4.76, 5.64, 21.4], [-1.58, 2.28, 23.03], [3.16, 7.89, 23.04], [3.21, 4.68, 24.36], [4.8, 5.59, 24.53], [1.19, 1.83, 40.91], [1.01, 5.44, 40.67], [-2.94, 7.68, 40.81], [-2.5, 10.42, 39.83], [-0.05, 3.58, 38.67], [0.29, 6.46, 38.18], [-3.32, 8.22, 38.06], [2.68, 3.09, 37.67], [-0.16, 3.75, 35.52], [-0.42, 7.5, 35.25], [-4.16, 9.37, 35.22], [2.59, 3.22, 34.6], [-1.45, 5.57, 33.27], [-1.07, 8.41, 32.66], [1.57, 1.28, 32.61], [1.3, 5.04, 32.35], [-1.53, 5.7, 30.1], [-1.96, 9.58, 29.86], [0.91, 2.25, 29.88], [1.2, 5.05, 29.26], [-2.73, 7.48, 27.97], [-2.18, 10.28, 26.92], [0.1, 3.36, 27.09], [-0.08, 7.3, 26.74], [4.37, 4.08, 40.91], [-2.17, 3.19, 40.67], [0.24, 9.92, 40.81], [-5.68, 8.17, 39.83], [3.13, 5.82, 38.67], [-2.89, 4.21, 38.18], [-0.14, 10.47, 38.06], [-0.5, 0.84, 37.67], [3.02, 5.99, 35.52], [-3.6, 5.25, 35.25], [-0.98, 11.62, 35.22], [-0.59, 0.97, 34.6], [1.73, 7.82, 33.27], [-4.25, 6.16, 32.66], [4.75, 3.53, 32.61], [-1.88, 2.79, 32.35], [1.66, 7.86, 30.19], [-5.09, 7.54, 29.61], [4.06, 4.49, 29.7], [-1.88, 2.85, 29.24], [0.39, 9.73, 28.25], [1.25, 11.58, 26.15], [3.22, 5.5, 27.28], [-3.18, 4.6, 27.27]], "relaxed_positions_A": [[-1.59, 6.96, 7.32], [0.0, 7.86, 7.09], [-3.18, 4.51, 8.64], [-1.59, 5.61, 8.68], [-1.59, 6.75, 10.3], [-3.18, 7.88, 10.27], [-3.18, 4.5, 11.86], [-1.59, 5.62, 11.86], [-1.59, 6.74, 13.45], [-3.18, 7.87, 13.45], [0.0, 4.5, 15.04], [-1.59, 5.62, 15.04], [-1.59, 6.74, 16.63], [0.0, 7.87, 16.63], [-3.18, 4.5, 18.22], [-1.59, 5.62, 18.22], [-1.59, 6.74, 19.8], [-3.18, 7.86, 19.8], [-3.17, 4.49, 21.42], [-1.59, 5.62, 21.37], [-1.58, 6.73, 22.98], [-3.19, 7.83, 22.96], [-3.15, 4.64, 24.59], [-1.57, 5.6, 24.49], [-1.59, 11.46, 7.32], [0.0, 12.35, 7.09], [-3.18, 9.01, 8.64], [-1.59, 10.11, 8.68], [-1.59, 11.25, 10.3], [3.18, 3.38, 10.27], [-3.18, 8.99, 11.86], [-1.59, 10.12, 11.86], [-1.59, 11.24, 13.45], [3.18, 3.37, 13.45], [0.0, 8.99, 15.04], [-1.59, 10.12, 15.04], [-1.59, 11.24, 16.63], [0.0, 12.37, 16.63], [-3.18, 8.99, 18.22], [-1.59, 10.12, 18.22], [-1.59, 11.24, 19.82], [3.18, 3.37, 19.81], [-3.19, 9.0, 21.37], [-1.59, 10.11, 21.41], [-1.57, 11.23, 23.03], [3.2, 3.34, 22.97], [-3.24, 9.15, 24.36], [-1.61, 10.05, 24.61], [1.59, 2.47, 7.32], [3.18, 3.36, 7.09], [0.0, 0.02, 8.64], [-4.77, 10.11, 8.68], [1.59, 2.26, 10.3], [0.0, 3.38, 10.27], [0.0, 0.0, 11.86], [1.59, 1.12, 11.86], [1.59, 2.25, 13.45], [0.0, 3.37, 13.45], [-3.18, 8.99, 15.04], [1.59, 1.12, 15.04], [1.59, 2.25, 16.63], [3.18, 3.37, 16.63], [0.0, 0.0, 18.22], [1.59, 1.12, 18.22], [1.59, 2.25, 19.81], [0.0, 3.37, 19.8], [6.34, 4.52, 21.38], [1.59, 1.13, 21.38], [1.59, 2.26, 23.0], [0.0, 3.37, 22.97], [0.04, 0.14, 24.45], [1.6, 1.15, 24.54], [1.59, 6.96, 7.32], [3.18, 7.86, 7.09], [0.0, 4.51, 8.64], [1.59, 5.61, 8.68], [1.59, 6.75, 10.3], [0.0, 7.88, 10.27], [0.0, 4.5, 11.86], [1.59, 5.62, 11.86], [1.59, 6.74, 13.45], [0.0, 7.87, 13.45], [3.18, 4.5, 15.04], [1.59, 5.62, 15.04], [1.59, 6.74, 16.63], [3.18, 7.87, 16.63], [0.0, 4.5, 18.22], [1.59, 5.62, 18.22], [1.59, 6.75, 19.81], [-0.0, 7.87, 19.81], [0.01, 4.5, 21.38], [1.6, 5.63, 21.4], [1.6, 6.75, 23.03], [0.01, 7.86, 23.0], [0.02, 4.67, 24.4], [1.63, 5.58, 24.56], [-4.77, 6.96, 7.32], [-3.18, 7.86, 7.09], [0.0, 9.01, 8.64], [1.59, 10.11, 8.68], [-4.77, 6.75, 10.3], [0.0, 12.38, 10.27], [0.0, 8.99, 11.86], [1.59, 10.12, 11.86], [1.59, 11.24, 13.45], [0.0, 12.37, 13.45], [3.18, 8.99, 15.04], [1.59, 10.12, 15.04], [-4.77, 6.74, 16.63], [-3.18, 7.87, 16.63], [0.0, 8.99, 18.22], [1.59, 10.12, 18.22], [1.59, 11.24, 19.8], [-0.0, 12.36, 19.81], [-0.0, 8.98, 21.4], [1.59, 10.1, 21.38], [1.56, 11.25, 22.92], [-0.01, 12.35, 22.96], [-0.06, 8.96, 24.58], [1.51, 10.15, 24.55], [-1.59, 2.47, 7.32], [0.0, 3.36, 7.09], [3.18, 4.51, 8.64], [4.77, 5.61, 8.68], [-1.59, 2.26, 10.3], [3.18, 7.88, 10.27], [3.18, 4.5, 11.86], [4.77, 5.62, 11.86], [4.77, 6.74, 13.45], [3.18, 7.87, 13.45], [6.36, 4.5, 15.04], [4.77, 5.62, 15.04], [-1.59, 2.25, 16.63], [0.0, 3.37, 16.63], [3.18, 4.5, 18.22], [4.77, 5.62, 18.22], [-1.59, 2.25, 19.81], [3.18, 7.87, 19.82], [3.19, 4.5, 21.38], [4.76, 5.65, 21.4], [-1.58, 2.27, 23.04], [3.16, 7.89, 23.07], [3.22, 4.67, 24.36], [4.8, 5.59, 24.56], [1.18, 1.84, 41.08], [1.0, 5.45, 40.83], [-2.96, 7.69, 40.98], [-2.51, 10.43, 40.0], [-0.06, 3.59, 38.84], [0.28, 6.47, 38.34], [-3.33, 8.23, 38.23], [2.67, 3.1, 37.83], [-0.18, 3.76, 35.68], [-0.43, 7.51, 35.42], [-4.17, 9.38, 35.39], [2.58, 3.23, 34.77], [-1.46, 5.58, 33.44], [-1.08, 8.42, 32.83], [1.56, 1.29, 32.78], [1.29, 5.05, 32.52], [-1.56, 5.72, 30.27], [-1.97, 9.6, 29.94], [0.89, 2.32, 29.81], [1.18, 5.2, 29.42], [-2.74, 7.46, 28.09], [-2.27, 10.31, 27.17], [0.08, 3.38, 27.34], [-0.11, 7.27, 26.82], [4.36, 4.09, 41.08], [-2.18, 3.21, 40.83], [0.22, 9.94, 40.98], [-5.69, 8.18, 40.0], [3.12, 5.84, 38.84], [-2.9, 4.22, 38.34], [-0.15, 10.48, 38.23], [-0.51, 0.85, 37.83], [3.0, 6.0, 35.68], [-3.61, 5.26, 35.42], [-0.99, 11.63, 35.39], [-0.6, 0.98, 34.77], [1.72, 7.83, 33.44], [-4.26, 6.17, 32.83], [4.74, 3.54, 32.78], [-1.89, 2.81, 32.52], [1.64, 7.94, 30.35], [-5.15, 7.56, 29.64], [4.01, 4.55, 29.88], [-1.96, 2.9, 29.41], [0.39, 9.71, 28.29], [1.21, 11.57, 26.14], [3.28, 5.47, 27.4], [-3.19, 4.6, 27.33]], "largest_force_eV_per_A": 0.042}, "notes_on_the_results": {"warnings": ["The joined cell has rearranged, moving an atom of Te in ZrTe₃ by 1.7 Å, and another search could end elsewhere."]}, "run_times": ["structure search with the learned potential PET-MAD and D3 (192 atoms): 467 s on 16 vCPUs (Intel Xeon).", "r²SCAN+rVV10 potentials and edges of a bulk crystal in our DFT code (2 atoms): 6 s on 16 vCPUs (AMD EPYC).", "HSE06 band edges of a bulk crystal in our DFT code (2 atoms): 4 s on 16 vCPUs (AMD EPYC).", "r²SCAN+rVV10 relaxation of a slab in our DFT code, 3 runs (48 to 192 atoms): 50 to 1,272 s each on 16 vCPUs (AMD EPYC, Intel Xeon).", "r²SCAN+rVV10 single point of a slab in our DFT code (192 atoms): 357 s on 60 vCPUs (Intel Xeon).", "r²SCAN+rVV10 single point of a slab in our DFT code, 2 runs (48 to 144 atoms): 111 to 175 s each on 16 vCPUs (AMD EPYC, Intel Xeon)."]}